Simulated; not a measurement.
{"film": "amorphous In–Ga–Zn oxide (In:Ga:Zn = 1:3:2)", "defect": "a doubly ionised oxygen vacancy", "series": "Oxygen vacancies in whole cells of amorphous In–Ga–Zn oxides, from film to film", "method": "Plane-wave PAW DFT in our DFT code, at the one k-point (¼, ¼, ¼) and at the film's own fixed lattice. r²SCAN found the structures, with the middle of a smooth cutoff at 330 eV in the searches and then at 540 eV. HSE06, DD-PBE0 and HISS are single points at those structures, at 510 eV. DD-PBE0 has 1/ε∞ = 0.294 of exact exchange, by the film's calculated ε∞, and HISS is a double range-separated hybrid. An even number of electrons was relaxed without spin, and then tested for a lower magnetic state in r²SCAN, but not in the hybrids. \"HSE06, relaxed\" has each structure converged again in HSE06. The search alone was at the k-point (½, ½, ½). A site is named by the metals about its O in the perfect film. A vacancy's site is the O's place that is left over when all O are matched to those by the least movement. The vacancy was relaxed at every O, and again with each near O halfway into it. Further starts came from a learned potential, which relaxed nine hard shakes at every O, and annealed the 16 lowest sites for 16 ps at up to 900 K. The neutral vacancy was relaxed at every O and about the lowest ionised forms, with metals drawn together, but had no anneal of its own, which may raise the level. A neutral form counts only if it keeps its electrons, though one that gives them to the conduction band may lie lower. A minimum or a hop wasn't kept if its atoms that move over 0.5 Å (16 or more, for a neutral form) form a chain across the cell, and so join their own images. A glass can relax for good when it's disturbed. So at low or limiting minima the defect was undone and the film relaxed, and any gain of over 0.05 eV was added back there, and at each minimum that is nearer to that film than to the first. That test can miss a gain, so a low site may still owe some of its depth to one. It can also find a gain that a form hadn't taken, which puts that form too high. A vacancy's O was put back in its own place and in other holes, 24 of them for the lowest sites. Hops between those minima were then tried in rounds, the likeliest to carry the flow first, by nudged elastic bands, and each saddle was converged and relaxed down both sides. It gets the lesser of their gains, and lies no lower than either. A converged elastic band also joins its own ends, at its top, and a low one that failed to was run longer, with twice the images. A band can step over a narrow saddle or a gain, or pass through a minimum or a hop that spans the cell, and so may join its ends too low. A minimum's chain across the cell was counted from the first film. But once the search had ended, up to two refused minima of charge +2 were tested further, if they lay over 0.05 eV under the lowest and had no chain as counted from a film that had relaxed for good. Each was kept if it stayed that low after more tests for a gain, and also after allowing for its change against plain vacancies in a cell four times as large. A gain that those tests found was also added back at any kept minimum that is nearer to its film than to every earlier one. The long-range barrier is the top of the lowest way that was found from a site to its own periodic image, over the cell's lowest site, without the zero-point energy. The diffusivity D is that of one defect in equilibrium on the whole periodic network, as the mean of three axes. The search aims at the lowest way in any direction, so D is often that of one channel, which repeats from cell to cell. Rates are from harmonic transition-state theory with quantum modes and no thermal expansion, times Skodje and Truhlar's tunnelling factor for a parabolic barrier. A prefactor is one saddle's rate divided by exp(−barrier/kT), so it includes the zero-point energy, which the barrier leaves out. Every method's rate has r²SCAN's prefactor, in which any other mode within 15 cm⁻¹ of zero counts as 15. The modes are the whole cell's, at the search's settings. A site's share of the time includes its vibrations' free energy, and a rate from the lowest site counts only for that site's share. Only the sites and saddles that matter most were converged at 540 eV, and have their own hybrids and modes. The rest keep the search's energies, moved as those moved on average, though a hybrid can reorder them by a few tenths of an eV. A linear fit of ours, of the hybrids' energies to interatomic distances, then picked any further minima of charge +2 that a hybrid might put under the lowest, and up to three of those were converged too. One was passed over if it lay in another relaxed film, or if its own or a neighbour's undoing showed a gain in r²SCAN, or by that fit one of over half its depth in a hybrid. No value is the fit's. It also picked saddles to converge, where their assumed heights made a hybrid's way across seem too low or too high. A step's free energy is never taken as lower than that of either end. Where unconverged minima more than halved D in that way, the weightiest were converged too. A missed hop would make D too low, and a missed deeper site too high. A real film also has rarer and deeper sites than one cell, and other defects that trap, so fewer defects should move more slowly there. A formation energy has the Fermi level at the same method's conduction edge, with the atoms at rest, counts O from ½O₂ and H from ½H₂, and has Kumagai and Oba's correction for a charge's images, as the mean over the cell's converged structures at that charge. The level is the Fermi level at which the lowest forms that were found at the two charges tie, wherever they lie in the cell. It's counted from that edge, so one in the gap is negative. D is the vacancy's, as the net flow of O that it carries, and not a tracer's. D at the edge is for the Fermi level at the conduction edge, if the ionised vacancy freely becomes the cell's lowest neutral one, which is assumed not to move. That one's hops would raise it, and a lower neutral form would lower it. It leaves out the charge +1, and the change in vibrations between those two. In, Ga and Zn count as bonded to O within 2.65, 2.35 and 2.5 Å, and to H within 2.45, 2.2 and 2.25. A bond to O is broken or made if it passes that by 0.15 Å on both sides.", "film's_making": "The film is modelled by 8 cubic, periodic and stoichiometric cells of 168 atoms, with no surface and no hydrogen of their own. A learned potential cooled each from a melt, at 10 K/ps from 1,900 to 700 K, at no pressure. r²SCAN relaxed the cells to zero pressure, though a cube keeps a shear stress of about 1 GPa, and aged them: it put a vacancy (neutral, and +2) or a proton at each O, or a hydride beside each metal atom, relaxed, undid that and relaxed again, and kept any form that was over 0.04 eV lower with no O–O or metal–metal bond. A wider search can still find lower ones. A sputtered or ALD film isn't made so, and its structure may differ.", "known_errors": "An ionised vacancy's change fills much of so small a cell, so one cell's figures are rough. In six cells of different compositions, r²SCAN's search went on with more starts at every O, about 65% more hops and a longer anneal at 1,000 K. That found a lower way across in three, by 0.10 to 0.32 eV, and moved the barrier by 0.13 eV (root mean square; 9%) and D at 300 °C by 0.9 of a decade. In 12 cells the lowest site and the two weightiest saddles were converged again in a cell eight times as large, in r²SCAN at the lower cutoff and with no new search. The heights of 19 saddles moved by 0.27 eV (root mean square; 19% of the mean barrier), and by up to 0.8, while 5 didn't converge. None of those cells was of lowered density. A minimum that is nearer to several relaxed films than to the first takes the greatest of their gains, which may be too much. At the search's own sites every method takes r²SCAN's gain, which the lowest has in about a third of the cells. Some of a site's depth in a hybrid may be a gain of the film's that r²SCAN lacks. The remaining tests were of single hops in such films. At the full cutoff and with opposite finite differences, 12 hops' r²SCAN prefactors moved by 0.08 of a decade (root mean square; 20%), but the harmonic approximation itself wasn't tested. At the same structures, 31 r²SCAN barriers differed in VASP by 0.05 eV (root mean square; 6%). Against the RPA at the same structures, 36 barriers of defects with H were on average 12% lower in r²SCAN, and 7 to 8% in HSE06 and DD-PBE0, while HISS's scattered by 12%. For 24 of bare vacancies, the root mean square difference was 5% in HSE06 and DD-PBE0, 10% in r²SCAN and 14% in HISS.", "lab_check": "We found no measured barrier or rate that is known to be this defect's, so these values are unchecked. Models of films' anneals and transistors' drift that were built on like calculations have missed their tests against measurements.", "cell": {"name": "cell 8", "atoms": "In12 Ga36 Zn24 O96", "side_Å": 12.84, "film's_density_g/cm³": 5.48, "defects_per_cm³": "5e+20"}, "search": "714 relaxations and 630 tried hops gave 514 minima and 285 saddles that were kept. Of those, 5 sites and 12 tops were converged at 540 eV and kept, which in r²SCAN at 300 °C have 97% of the defect's time and 51% of the resistance. The main ones are given.", "lowest_sites": [{"site": "O 165 (InGa2Zn)", "film's_change": {"furthest_move": "O by 1.36 Å", "move_over_0.5_Å": "6 O, 3 Ga and 2 In", "bonds_broken": "3 In–O, 2 Ga–O and 1 Zn–O", "bonds_made": "2 In–O, 6 Ga–O and 1 Zn–O"}, "over_the_lowest_eV": {"r²SCAN": 0.0, "HSE06": 0.0, "DD-PBE0": 0.0, "HISS": 0.0, "HSE06, relaxed": 0.0}, "share_of_the_defect's_time_in_r²SCAN": {"100 °C": "12%", "400 °C": "5%"}}, {"site": "O 104 (Ga2Zn)", "film's_change": {"furthest_move": "Ga by 0.74 Å", "move_over_0.5_Å": "1 Ga and 2 Zn", "bonds_broken": "1 In–O and 1 Zn–O", "bonds_made": "1 Ga–O and 1 Zn–O"}, "over_the_lowest_eV": {"r²SCAN": 0.11, "HSE06": 0.11, "DD-PBE0": 0.1, "HISS": 0.09, "HSE06, relaxed": 0.12}, "share_of_the_defect's_time_in_r²SCAN": {"100 °C": "0%", "400 °C": "1%"}}, {"site": "O 156 (InGa2Zn)", "film's_change": {"furthest_move": "Zn by 1.46 Å", "move_over_0.5_Å": "5 Zn, 12 O and 3 Ga", "bonds_broken": "1 In–O, 4 Ga–O and 8 Zn–O", "bonds_made": "6 Ga–O and 8 Zn–O"}, "over_the_lowest_eV": {"r²SCAN": 0.12, "HSE06": 0.28, "DD-PBE0": 0.36, "HISS": 0.56, "HSE06, relaxed": 0.27}, "share_of_the_defect's_time_in_r²SCAN": {"100 °C": "86%", "400 °C": "88%"}}], "lowest_way_across_in_r²SCAN": {"steps": 11, "sites": "O 130 (InZn2), O 115 (GaZn3), O 164 (In2Ga), O 165 (InGa2Zn), O 141 (InGaZn), O 130 (InZn2)"}, "limiting_steps": [{"step": "the film rearranges about the defect", "top": "a saddle", "sites": ["InGaZn"], "O_moves_Å": 1.5, "film's_change": {"furthest_move": "O by 1.50 Å", "move_over_0.5_Å": "2 O and 1 Zn", "bonds_broken": "1 Ga–O and 1 Zn–O", "bonds_made": "1 Zn–O"}, "moving_O's_metals": "Zn at 1.81 Å (4 O), In at 1.98 Å (5 O)", "atoms_within_3.5_Å_of_the_moving_O_xyz": "O 0.00 0.00 0.00; Zn -1.22 0.84 1.04; In 0.23 -1.27 -1.50; O 1.78 -2.11 -0.19; Ga 1.05 -2.18 1.51; O -0.24 1.12 2.75; O -0.72 -2.74 1.26; O 1.15 0.01 -2.98; Zn 0.94 2.75 -1.45; O -1.88 2.65 0.42; O 1.95 -0.93 2.60; O -0.71 2.41 -2.28; O -3.03 -1.47 -0.55; O -1.45 -0.96 -2.98", "imaginary_wavenumber_cm⁻¹": 122, "over_the_lowest_site_eV": {"r²SCAN": 1.57, "HSE06": 1.63, "DD-PBE0": 1.63, "HISS": 1.67, "HSE06, relaxed": 1.63}, "prefactor_from_r²SCAN's_lowest_site_THz": {"100 °C": 38.0, "200 °C": 40.0, "300 °C": 40.0, "400 °C": 41.0}, "share_of_the_network's_resistance_in_r²SCAN": {"100 °C": "10%", "400 °C": "9%"}}, {"step": "the film rearranges about the defect", "top": "a saddle", "sites": ["InZn2"], "O_moves_Å": 0.88, "film's_change": {"furthest_move": "Ga by 1.30 Å", "move_over_0.5_Å": "1 Ga, 7 O and 3 Zn", "bonds_broken": "1 In–O, 1 Ga–O and 4 Zn–O", "bonds_made": "2 Ga–O and 4 Zn–O"}, "moving_O's_metals": "In at 2.12 Å (5 O), Zn at 2.22 Å (5 O), In at 2.23 Å (5 O)", "atoms_within_3.5_Å_of_the_moving_O_xyz": "O 0.00 0.00 0.00; In -0.07 -1.88 0.97; Zn -0.65 1.66 1.32; In -0.13 -0.30 -2.21; Ga 2.40 0.91 0.95; O 1.19 1.71 2.09; O 1.64 -1.35 -2.49; O -1.90 -1.77 2.04; O 2.49 2.15 -0.41; O -1.51 -1.88 -2.34; O 1.80 -2.82 0.32; O 0.66 1.44 -3.01; O -1.80 2.38 -1.65; O -2.57 2.11 0.80; O 2.86 -0.51 1.95", "imaginary_wavenumber_cm⁻¹": 102, "over_the_lowest_site_eV": {"r²SCAN": 1.59, "HSE06": 1.71, "DD-PBE0": 1.75, "HISS": 1.93, "HSE06, relaxed": 1.71}, "prefactor_from_r²SCAN's_lowest_site_THz": {"100 °C": 270.0, "200 °C": 210.0, "300 °C": 190.0, "400 °C": 170.0}, "share_of_the_network's_resistance_in_r²SCAN": {"100 °C": "10%", "400 °C": "9%"}}, {"step": "the film rearranges about the defect", "top": "a saddle", "sites": ["InGaZn"], "O_moves_Å": 1.65, "film's_change": {"furthest_move": "O by 1.65 Å", "move_over_0.5_Å": "2 O and 1 Zn", "bonds_broken": "2 Zn–O", "bonds_made": "1 Ga–O and 1 Zn–O"}, "moving_O's_metals": "Zn at 1.83 Å (4 O), In at 1.99 Å (5 O)", "atoms_within_3.5_Å_of_the_moving_O_xyz": "O 0.00 0.00 0.00; Zn -1.36 0.72 0.98; In 0.20 -1.24 -1.55; O 1.68 -2.16 -0.23; Ga 0.99 -2.12 1.48; O -0.41 0.96 2.76; O -0.77 -2.67 1.22; O 1.08 0.06 -3.03; Zn 0.89 2.71 -1.53; O -2.05 2.53 0.33; O -2.98 -1.25 -0.59; O 1.93 -0.93 2.56; O -0.76 2.41 -2.34", "imaginary_wavenumber_cm⁻¹": 118, "over_the_lowest_site_eV": {"r²SCAN": 1.49, "HSE06": 1.51, "DD-PBE0": 1.49, "HISS": 1.46, "HSE06, relaxed": 1.49}, "prefactor_from_r²SCAN's_lowest_site_THz": {"100 °C": 3.1, "200 °C": 3.9, "300 °C": 4.4, "400 °C": 4.7}, "share_of_the_network's_resistance_in_r²SCAN": {"100 °C": "10%", "400 °C": "4%"}}, {"step": "the film rearranges about the defect", "top": "a saddle", "sites": ["InZn2"], "O_moves_Å": 1.04, "film's_change": {"furthest_move": "O by 1.04 Å", "move_over_0.5_Å": "2 O, 1 Ga and 2 Zn", "bonds_broken": "1 Ga–O and 2 Zn–O", "bonds_made": "1 Ga–O and 2 Zn–O"}, "moving_O's_metals": "In at 2.13 Å (5 O), Zn at 2.17 Å (5 O), In at 2.28 Å (5 O)", "atoms_within_3.5_Å_of_the_moving_O_xyz": "O 0.00 0.00 0.00; In -0.17 -1.81 1.10; Zn -0.73 1.60 1.27; In -0.25 -0.24 -2.25; Ga 2.25 0.71 0.99; O 0.93 1.18 2.24; O 1.50 -1.30 -2.41; O 2.40 2.18 -0.11; O 1.71 -2.75 0.51; O 0.60 1.53 -2.91; O -1.93 -1.57 2.25; O -1.61 -1.83 -2.32; O -1.88 2.40 -1.54; O -2.64 2.11 0.89", "imaginary_wavenumber_cm⁻¹": 109, "over_the_lowest_site_eV": {"r²SCAN": 1.59, "HSE06": 1.65, "DD-PBE0": 1.67, "HISS": 1.78, "HSE06, relaxed": 1.64}, "prefactor_from_r²SCAN's_lowest_site_THz": {"100 °C": 220.0, "200 °C": 200.0, "300 °C": 190.0, "400 °C": 180.0}, "share_of_the_network's_resistance_in_r²SCAN": {"100 °C": "8%", "400 °C": "9%"}, "sets_the_barrier_in": ["HSE06", "HISS", "HSE06, relaxed"]}, {"step": "the film rearranges about the defect", "top": "a saddle", "sites": ["InZn2"], "O_moves_Å": 0.69, "film's_change": {"furthest_move": "Ga by 1.00 Å", "move_over_0.5_Å": "1 Ga, 1 Zn and 2 O", "bonds_broken": "1 In–O and 1 Ga–O", "bonds_made": "1 Ga–O and 2 Zn–O"}, "moving_O's_metals": "In at 2.13 Å (5 O), In at 2.15 Å (5 O)", "atoms_within_3.5_Å_of_the_moving_O_xyz": "O 0.00 0.00 0.00; In 0.50 -1.67 1.21; In 0.60 -0.21 -2.05; Ga -2.04 1.29 -0.39; Zn 0.18 1.92 2.02; O -0.82 2.53 -1.17; O -1.62 2.24 1.31; O -0.46 -2.04 -2.24; O -3.11 0.13 0.71; O -1.40 -1.96 2.25; O -2.74 0.12 -1.86; O 2.49 -2.36 0.51; O 0.16 -3.47 0.13", "imaginary_wavenumber_cm⁻¹": 92, "over_the_lowest_site_eV": {"r²SCAN": 1.54, "HSE06": 1.69, "DD-PBE0": 1.73, "HISS": 1.97, "HSE06, relaxed": 1.68}, "prefactor_from_r²SCAN's_lowest_site_THz": {"100 °C": 64.0, "200 °C": 52.0, "300 °C": 47.0, "400 °C": 44.0}, "share_of_the_network's_resistance_in_r²SCAN": {"100 °C": "9%", "400 °C": "5%"}, "sets_the_barrier_in": ["r²SCAN"]}, {"step": "the film rearranges about the defect", "top": "a saddle", "sites": ["InZn2"], "O_moves_Å": 1.03, "film's_change": {"furthest_move": "O by 1.03 Å", "move_over_0.5_Å": "2 O, 1 Ga and 1 Zn", "bonds_broken": "1 Ga–O and 1 Zn–O", "bonds_made": "1 Ga–O and 1 Zn–O"}, "moving_O's_metals": "In at 2.13 Å (5 O), Zn at 2.19 Å (5 O), In at 2.25 Å (5 O)", "atoms_within_3.5_Å_of_the_moving_O_xyz": "O 0.00 0.00 0.00; In -0.16 -1.79 1.13; Zn -0.71 1.61 1.31; In -0.24 -0.21 -2.23; Ga 2.28 0.71 1.01; O 0.95 1.14 2.24; O 1.53 -1.26 -2.43; O 1.73 -2.71 0.52; O 2.44 2.20 -0.07; O -1.80 2.36 -1.49; O -1.57 -1.84 -2.31; O -1.89 -1.55 2.32; O 0.63 1.55 -2.93; O -2.59 2.12 0.95", "imaginary_wavenumber_cm⁻¹": 105, "over_the_lowest_site_eV": {"r²SCAN": 1.59, "HSE06": 1.65, "DD-PBE0": 1.66, "HISS": 1.78, "HSE06, relaxed": 1.64}, "prefactor_from_r²SCAN's_lowest_site_THz": {"100 °C": 29.0, "200 °C": 27.0, "300 °C": 26.0, "400 °C": 26.0}, "share_of_the_network's_resistance_in_r²SCAN": {"100 °C": "1%", "400 °C": "1%"}, "sets_the_barrier_in": ["DD-PBE0"]}], "long-range_barrier_eV": {"r²SCAN": 1.54, "HSE06": 1.65, "DD-PBE0": 1.67, "HISS": 1.78, "HSE06, relaxed": 1.64}, "its_range_across_methods": {"eV": 0.23, "percent_of_their_mean": 14}, "that_barrier_plus_the_lowest_site's_formation_energy_eV": {"r²SCAN": 4.04, "HSE06": 4.37, "DD-PBE0": 5.38, "HISS": 5.45, "HSE06, relaxed": 4.41}, "plainly_relaxed_vacancies_over_the_lowest_site_in_r²SCAN_eV": {"least": 0.11, "median": 1.77}, "level_(+2/0)_between_the_lowest_forms,_from_the_conduction_edge_eV": {"r²SCAN": 0.27, "HSE06": 0.07, "DD-PBE0": -0.39, "HISS": -0.2, "HSE06, relaxed": 0.04}, "diffusivity": {"100 °C": {"log10_of_D_in_cm²/s": {"r²SCAN": -22.2, "HSE06": -22.3, "DD-PBE0": -22.5, "HISS": -23.9, "HSE06, relaxed": -22.2}, "range_in_decades": 1.8, "log10_of_D_at_the_edge": {"r²SCAN": -22.2, "HSE06": -22.3, "DD-PBE0": -32.9, "HISS": -29.3, "HSE06, relaxed": -22.2}}, "200 °C": {"log10_of_D_in_cm²/s": {"r²SCAN": -17.9, "HSE06": -17.8, "DD-PBE0": -17.9, "HISS": -19.0, "HSE06, relaxed": -17.7}, "range_in_decades": 1.3, "log10_of_D_at_the_edge": {"r²SCAN": -17.9, "HSE06": -17.8, "DD-PBE0": -26.0, "HISS": -23.1, "HSE06, relaxed": -17.7}}, "300 °C": {"log10_of_D_in_cm²/s": {"r²SCAN": -15.1, "HISS": -15.8, "HSE06, relaxed": -14.8}, "range_in_decades": 0.9, "log10_of_D_at_the_edge": {"r²SCAN": -15.1}}, "400 °C": {"log10_of_D_in_cm²/s": {"r²SCAN": -13.1, "HSE06": -12.9, "DD-PBE0": -12.9, "HISS": -13.6, "HSE06, relaxed": -12.9}, "range_in_decades": 0.7, "log10_of_D_at_the_edge": {"r²SCAN": -13.1, "HSE06": -12.9, "DD-PBE0": -18.4, "HISS": -16.3, "HSE06, relaxed": -12.9}}}, "Arrhenius_fit_of_D": {"activation_energy_eV": {"r²SCAN": 1.5, "HSE06": 1.56, "DD-PBE0": 1.59, "HISS": 1.72, "HSE06, relaxed": 1.54}, "log10_of_D0_in_cm²/s": {"r²SCAN": -1.9, "HSE06": -1.2, "DD-PBE0": -0.9, "HISS": -0.7, "HSE06, relaxed": -1.3}}, "notes": ["The defect was undone at 61 minima of charge +2, and the film gained under 0.05 eV at each.", "At 540 eV, 1 of the search's low minima became the same structure as another, which is counted once.", "At 1 of the sites and tops that matter the run at the full cutoff failed or moved away, so the search's energy stands in."], "run_times": ["rough r²SCAN relaxations of a search, in our DFT code, 235 runs (168 atoms): 51 to 1,602 s each on 4 vCPUs (AMD EPYC, Intel Xeon).", "rough r²SCAN searches for saddles, from guesses or nudged elastic bands, with their descents, in our DFT code, 210 runs (167 atoms): 700 to 5,623 s each on 4 vCPUs (AMD EPYC, Intel Xeon).", "rough r²SCAN nudged elastic bands with twice the images, and their saddles and descents, in our DFT code, 6 runs (167 atoms): 520 to 1,284 s each on 8 vCPUs (AMD EPYC).", "r²SCAN relaxation and single point, in our DFT code, 7 runs (167 atoms): 11 to 15 s each on one H200.", "single points in HSE06, DD-PBE0, HISS, with the search for lower states, in our DFT code, 19 runs (167 atoms): 35 to 43 s each on one H200.", "HSE06 relaxation and single point, in our DFT code, 6 runs (167 atoms): 19 to 22 s each on one H200.", "the whole cell's rough r²SCAN force constants, by finite differences, in our DFT code, 17 runs (167 atoms): 107 to 130 s each on one H200.", "HSE06 relaxation and single point, in our DFT code (167 atoms): 23 s on one H100.", "r²SCAN saddle search and single point, in our DFT code, 12 runs (167 atoms): 12 to 15 s each on one H200.", "HSE06 saddle search and single point, in our DFT code, 12 runs (167 atoms): 22 to 29 s each on one H200.", "the whole cell's rough r²SCAN force constants, by finite differences, in our DFT code, 2 runs (167 atoms): 124 to 125 s each on one H100.", "the molecule O₂ in each method, in our DFT code (2 atoms): 68 s on one H200."]}